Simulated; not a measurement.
{"material": "Pbcn W₂C(010) on F-43m GaN(110)", "family": "metals on semiconductors and insulators", "design": {"substrate": "GaN F-43m", "film": "W2C", "fit": 1}, "method": "One abrupt interface between two stoichiometric slabs in vacuum, at 0 K, with the film strained to the substrate. Indices are on the axes of each space group's standard setting. Each crystal was relaxed beforehand in r²SCAN+rVV10 in VASP. The learned potential PET-MAD ranked its faces and endings, and with D3 chose the arrangement, and but for magnetic metals and some other magnets set the film's thinning and inner displacements and each slab's far face, which DFT holds as they are. r²SCAN+rVV10 in our DFT code (PAW, 480 eV, dipole correction) relaxed up to 6 Å on each side of the interface, and the same atoms of each slab alone, for up to three pairs of endings. The values are those of the pair with the highest work of separation less the cost of its two cuts, which is the potential's less what the bare slabs gain in DFT. Band edges are those of the unstrained bulk crystals in HSE06, plus any spin–orbit shift from r²SCAN in VASP, lined up by the atoms' potentials in each slab's middle, and followed to the interface along any field there.", "check_against_measurements": {"summary": "The barriers were compared with published measurements on 249 pairs, whatever face was measured and with a pair's two barriers related by its measured gap, and were 0.45 eV off for electrons and 0.53 for holes (root mean square), with the largest misses on wide gaps. Their differences between two substrates under one metal beat predicting none, though for electrons only narrowly without the gaps of over 5 eV, but those between two metals on one substrate didn't: they were 0.44 eV off against 0.38, though 70% of those measured at 0.2 eV or more had the right sign. The works were compared with those of 62 pairs, mostly from liquid drops on ceramics or glass and then raised by 28% (the median by which the solid metals' calculated surface energies exceed their liquids' measured surface tensions), and were 0.76 J/m² too high on average, most of all on nitrides, SiC and diamond, and their differences were worse than predicting none (1.04 against 0.54 J/m²). The dipole is unchecked. Where two metals' barriers were calculated to differ by 0.65 eV or more, the measured difference was typically a third of that, so a ranking of metals is the calculation's, and may not hold in real contacts. The 25 electron barriers that were calculated at 0.6 eV or less, with 1.5 eV or more for holes, were 0.5 eV too low on average. About a fifth of the library was added after this comparison: most of its magnets, ordered alloys and semimetals, every crystal of over 24 atoms, and those with Pr, Nd or a noble gas. Eleven electron barriers with those metals, seven of them Cr's, were then 0.77 eV off, or 0.43 without Cr on BN, which was 2.2 eV too low. Three more were stopped unfinished.", "properties": {"electron barrier": {"bar": "missed, with an error in a change of substrate of 0.63 eV, against a bar of 0.40 and 1.31 for predicting no change", "least_change_taken_as_resolved": "0.65 eV"}, "hole barrier": {"bar": "missed, with an error in a change of substrate of 0.80 eV, against a bar of 0.40 and 1.71 for predicting no change", "least_change_taken_as_resolved": "0.8 eV"}}, "failed": {"a barrier's change between two metals on one substrate": "an error of 0.44 eV, against a bar of 0.40 and 0.38 for predicting no change", "work of separation": "an error in a change of 1.04 J/m², against a bar of 0.45 and 0.54 for predicting no change"}}, "known_limit": "Against measurements of liquid metals on crystals with a gap, this method's works of separation did worse than predicting no change. They are those of ideal, clean faces, and can be many times the measured ones, above all on diamond, SiC and nitrides. Our DFT code often warns that a k-mesh, which is shifted off Γ, lacks the crystal's symmetry. For 107 bulk crystals with that warning, the HSE06 gaps were within 0.1 eV of VASP's. Its effect on the slabs is untested.", "warnings": ["Nothing tests how far the two crystals would react in time, or whether this interface could be grown. Other faces, endings or oxygen contents can give very different values."], "substrate": {"formula": "GaN", "space_group": "F-43m", "lattice_lengths_A": [4.497, 4.497, 4.497], "face": "(110)", "cells_in_the_ending": 1, "outer_planes_before_relaxing": "GaN, GaN at 1.6 Å", "on_the_relaxed_bare_face": "each element's outermost atom lies at a depth of 0.0 Å for N and 0.2 Å for Ga", "hse06_gap_eV": 3.0, "r2scan_rvv10_gap_without_spin_orbit_coupling_eV": 2.14, "spin_orbit_coupling_included": true, "bare_ionisation_energy_eV": 6.66, "bare_electron_affinity_eV": 3.66}, "film": {"formula": "W2C", "space_group": "Pbcn", "lattice_lengths_A": [4.705, 6.063, 5.194], "face": "(010)", "cells_in_the_ending": 1, "outer_planes_before_relaxing": "W₂C, W₂C at 1.5 Å", "on_the_relaxed_bare_face": "each element's outermost atom lies at a depth of 0.0 Å for C and 0.3 Å for W", "note": "The lattice lengths are the unstrained crystal's, and the bare levels the strained film's.", "bare_work_function_eV": 4.52}, "fit": "3 cells of W₂C(010) on 5 of GaN(110), with [100] along [001], in 71.5 Å² and 192 atoms; the film is strained by +2.0% and −4.4% in the plane and +1.6% along its normal", "values": {"electron_barrier_eV": 0.66, "hole_barrier_eV": 2.35, "work_of_separation_J_per_m2": 3.22, "shortest_distance_across_A": 2.05, "interface_dipole_eV": 0.2}, "standard_errors": {"work_of_separation_J_per_m2": 0.05, "electron_barrier_eV": 0.02, "hole_barrier_eV": 0.02, "interface_dipole_eV": 0.17, "shortest_distance_across_A": 0.02}, "definitions": {"electron_barrier_eV": "The substrate's conduction edge less the Fermi level.", "hole_barrier_eV": "The Fermi level less the substrate's valence edge.", "work_of_separation_J_per_m2": "The energy to part the interface into two relaxed slabs, with the film still strained.", "shortest_distance_across_A": "The shortest distance between an atom of the substrate and one of the film.", "interface_dipole_eV": "How far joining raises the film's levels against the substrate's, from where a common vacuum level puts them.", "standard_errors": "Rough allowances for tied endings, a field in a slab, charge in r²SCAN's bands or a semimetal's gap on the k-mesh. They aren't statistical, and leave out the method's own error."}, "search": ["the learned potential PET-MAD, with D3's dispersion, relaxed 32 placings of 2 pairs of endings, and has a work of separation of 3.32 J/m² for this one", "GaN ends, before relaxing and in one cell of its face, in GaN, GaN at 1.6 Å", "W₂C ends, before relaxing and in one cell of its face, in W₂C, W₂C at 1.5 Å"], "other_endings": ["in the same DFT with W₂C ending in W₂C, W₂C at 1.6 Å, which ranks 0.07 J/m² behind: electron barrier 0.63 eV, hole barrier 2.38 eV, dipole +0.54 eV and work of separation 3.12 J/m², with a bare work function of 4.83 eV for W₂C and W–N nearest across (its joined cell's furthest atom, of Ga, moved 0.49 Å)", "another pair of endings ties with the first, in this ranking or in the potential's alone, so its values could have come first"], "bonding": "shortest distance across 2.05 Å (C–Ga, the film's atom first); contacts within 1.17 times their covalent radii and 0.7 Å of both atoms' shortest: C–Ga 4.2 per nm² at 2.05–2.09 Å, W–N 8.4 per nm² at 2.05–2.28 Å, W–Ga 7.0 per nm² at 2.49–2.78 Å", "structure": {"cell_A": [[0.0, 4.497, 0.0], [-15.898, 0.0, 0.0], [0.0, 0.0, 44.8]], "symbols": "Ga N Ga N Ga N Ga N Ga N Ga N Ga N Ga N Ga N Ga N Ga N Ga N Ga N Ga N Ga N Ga N Ga N Ga N Ga N Ga N Ga N Ga N Ga N Ga N Ga N Ga N Ga N Ga N Ga N Ga N Ga N Ga N Ga N Ga N Ga N Ga N Ga N Ga N Ga N Ga N Ga N Ga N Ga N Ga N Ga N Ga N Ga N Ga N Ga N Ga N Ga N Ga N Ga N Ga N Ga N Ga N Ga N Ga N Ga N Ga N W W C C W W W W C C W W W W C C W W W W C C W W W W C C W W W W C C W W W W C C W W W W C C W W W W C C W W W W C C W W W W C C W W W W C C W W", "substrate_atoms": 120, "positions_from_the_learned_potential_A": [[-11.13, 2.47, 7.53], [-9.54, 3.36, 7.3], [-12.72, 0.02, 8.86], [-11.13, 1.12, 8.9], [-11.13, 2.26, 10.51], [-12.72, 3.38, 10.48], [-12.72, 0.0, 12.07], [-11.13, 1.12, 12.07], [-11.13, 2.25, 13.66], [-12.72, 3.37, 13.66], [-9.54, 0.0, 15.25], [-11.13, 1.12, 15.25], [-11.13, 2.25, 16.84], [-9.54, 3.37, 16.84], [-12.72, 0.0, 18.43], [-11.13, 1.12, 18.43], [-11.13, 2.25, 20.0], [-12.72, 3.36, 20.0], [-12.7, 0.03, 21.53], [-11.12, 1.14, 21.6], [-11.11, 2.24, 23.21], [-12.68, 3.38, 23.07], [-12.68, 4.4, 24.68], [-11.1, 1.07, 24.78], [-7.95, 2.47, 7.53], [-6.36, 3.36, 7.3], [-9.54, 0.02, 8.86], [-7.95, 1.12, 8.9], [-7.95, 2.26, 10.51], [-9.54, 3.38, 10.48], [-9.54, 0.0, 12.07], [-7.95, 1.12, 12.07], [-7.95, 2.25, 13.66], [-9.54, 3.37, 13.66], [-6.36, 0.0, 15.25], [-7.95, 1.12, 15.25], [-7.95, 2.25, 16.84], [-6.36, 3.37, 16.84], [-9.54, 0.0, 18.43], [-7.95, 1.12, 18.43], [-7.95, 2.25, 19.98], [-9.54, 3.36, 20.0], [-9.56, 0.0, 21.55], [-7.96, 1.1, 21.55], [-7.99, 2.25, 23.08], [-9.55, 3.39, 23.14], [-9.46, 0.04, 24.65], [-7.99, 1.29, 24.74], [-4.77, 2.47, 7.53], [-3.18, 3.36, 7.3], [-6.36, 0.02, 8.86], [-4.77, 1.12, 8.9], [-4.77, 2.26, 10.51], [-6.36, 3.38, 10.48], [-6.36, 0.0, 12.07], [-4.77, 1.12, 12.07], [-4.77, 2.25, 13.66], [-6.36, 3.37, 13.66], [-3.18, 0.0, 15.25], [-4.77, 1.12, 15.25], [-4.77, 2.25, 16.84], [-3.18, 3.37, 16.84], [-6.36, 0.0, 18.43], [-4.77, 1.12, 18.43], [-4.75, 2.24, 20.03], [-6.35, 3.36, 19.99], [-6.35, 0.01, 21.53], [-4.76, 1.12, 21.64], [-4.83, 2.21, 23.28], [-6.41, 3.32, 23.05], [-6.61, 4.38, 24.57], [-4.99, 0.99, 24.81], [-1.59, 2.47, 7.53], [-15.9, 3.36, 7.3], [-3.18, 0.02, 8.86], [-1.59, 1.12, 8.9], [-1.59, 2.26, 10.51], [-3.18, 3.38, 10.48], [-3.18, 0.0, 12.07], [-1.59, 1.12, 12.07], [-1.59, 2.25, 13.66], [-3.18, 3.37, 13.66], [-0.0, 0.0, 15.25], [-1.59, 1.12, 15.25], [-1.59, 2.25, 16.84], [-0.0, 3.37, 16.84], [-3.18, 0.0, 18.43], [-1.59, 1.12, 18.43], [-1.6, 2.23, 20.05], [-3.17, 3.38, 20.06], [-3.19, 4.48, 21.67], [-1.59, 1.14, 21.73], [-1.59, 2.26, 23.36], [-3.21, 3.34, 23.29], [-3.34, 4.48, 24.85], [-1.82, 1.26, 25.14], [-14.31, 2.47, 7.53], [-12.72, 3.36, 7.3], [-15.9, 0.02, 8.86], [-14.31, 1.12, 8.9], [-14.31, 2.26, 10.51], [-15.9, 3.38, 10.48], [0.0, 0.0, 12.07], [-14.31, 1.12, 12.07], [-14.31, 2.25, 13.66], [0.0, 3.37, 13.66], [-12.72, 0.0, 15.25], [-14.31, 1.12, 15.25], [-14.31, 2.25, 16.84], [-12.72, 3.37, 16.84], [0.0, 0.0, 18.43], [-14.31, 1.12, 18.43], [-14.32, 2.26, 19.99], [-0.02, 3.37, 20.04], [-0.02, 0.01, 21.6], [-14.31, 1.11, 21.58], [-14.24, 2.27, 23.1], [-15.86, 3.38, 23.22], [-15.46, 4.49, 24.69], [-14.05, 1.31, 24.74], [-15.85, 2.52, 37.16], [-13.77, 0.16, 37.16], [-1.57, 1.34, 37.5], [-14.81, 1.34, 35.88], [-0.65, 0.13, 35.89], [-2.47, 2.55, 35.89], [-13.94, 0.25, 34.28], [-15.68, 2.43, 34.28], [-1.57, 3.59, 34.28], [-14.81, 3.59, 32.77], [-2.45, 2.43, 32.77], [-0.68, 0.25, 32.78], [-15.69, 2.49, 31.21], [-13.9, 0.18, 31.2], [-1.55, 1.34, 31.24], [-14.79, 1.33, 29.7], [-0.66, 0.16, 29.77], [-2.47, 2.5, 29.79], [-13.93, 0.22, 28.12], [-15.72, 2.4, 28.14], [-1.59, 3.53, 28.22], [-14.94, 3.61, 26.54], [-2.49, 2.34, 26.77], [-0.72, 0.27, 26.86], [-10.55, 2.52, 37.16], [-8.47, 0.16, 37.16], [-12.17, 1.34, 37.5], [-9.51, 1.34, 35.88], [-11.25, 0.13, 35.89], [-13.07, 2.55, 35.89], [-8.64, 0.25, 34.28], [-10.39, 2.43, 34.28], [-12.16, 3.59, 34.28], [-9.52, 3.59, 32.77], [-13.05, 2.43, 32.77], [-11.28, 0.25, 32.78], [-10.4, 2.5, 31.18], [-8.64, 0.2, 31.18], [-12.15, 1.35, 31.19], [-9.51, 1.35, 29.66], [-11.29, 0.2, 29.67], [-13.03, 2.49, 29.65], [-8.56, 0.28, 28.08], [-10.42, 2.44, 28.1], [-12.19, 3.54, 28.01], [-9.5, 3.57, 26.47], [-13.38, 2.38, 26.53], [-11.14, 0.29, 26.73], [-5.25, 2.52, 37.16], [-3.17, 0.16, 37.16], [-6.87, 1.34, 37.5], [-4.21, 1.34, 35.88], [-5.95, 0.13, 35.89], [-7.77, 2.55, 35.89], [-3.34, 0.25, 34.28], [-5.09, 2.43, 34.28], [-6.87, 3.59, 34.28], [-4.22, 3.59, 32.77], [-7.75, 2.43, 32.77], [-5.98, 0.25, 32.78], [-5.14, 2.5, 31.22], [-3.33, 0.18, 31.23], [-6.89, 1.35, 31.2], [-4.24, 1.35, 29.75], [-6.01, 0.2, 29.71], [-7.74, 2.52, 29.65], [-3.3, 0.26, 28.24], [-5.09, 2.48, 28.18], [-6.84, 3.6, 27.99], [-4.09, 3.5, 26.56], [-7.89, 2.38, 26.57], [-5.6, 0.34, 26.78]], "relaxed_positions_A": [[-11.13, 2.47, 7.53], [-9.54, 3.36, 7.3], [-12.72, 0.02, 8.86], [-11.13, 1.12, 8.9], [-11.13, 2.26, 10.51], [-12.72, 3.38, 10.48], [-12.72, 0.0, 12.07], [-11.13, 1.12, 12.07], [-11.13, 2.25, 13.66], [-12.72, 3.37, 13.66], [-9.54, 0.0, 15.25], [-11.13, 1.12, 15.25], [-11.13, 2.25, 16.84], [-9.54, 3.37, 16.84], [-12.72, 0.0, 18.43], [-11.13, 1.12, 18.43], [-11.13, 2.25, 20.01], [-12.72, 3.36, 19.99], [-12.69, 0.02, 21.55], [-11.12, 1.14, 21.6], [-11.12, 2.23, 23.23], [-12.67, 3.37, 23.07], [-12.7, 4.36, 24.73], [-11.11, 1.06, 24.8], [-7.95, 2.47, 7.53], [-6.36, 3.36, 7.3], [-9.54, 0.02, 8.86], [-7.95, 1.12, 8.9], [-7.95, 2.26, 10.51], [-9.54, 3.38, 10.48], [-9.54, 0.0, 12.07], [-7.95, 1.12, 12.07], [-7.95, 2.25, 13.66], [-9.54, 3.37, 13.66], [-6.36, 0.0, 15.25], [-7.95, 1.12, 15.25], [-7.95, 2.25, 16.84], [-6.36, 3.37, 16.84], [-9.54, 0.0, 18.43], [-7.95, 1.12, 18.43], [-7.95, 2.25, 20.0], [-9.54, 3.37, 20.0], [-9.56, 0.0, 21.56], [-7.96, 1.1, 21.56], [-7.98, 2.25, 23.1], [-9.55, 3.38, 23.14], [-9.44, 0.03, 24.68], [-7.99, 1.31, 24.77], [-4.77, 2.47, 7.53], [-3.18, 3.36, 7.3], [-6.36, 0.02, 8.86], [-4.77, 1.12, 8.9], [-4.77, 2.26, 10.51], [-6.36, 3.38, 10.48], [-6.36, 0.0, 12.07], [-4.77, 1.12, 12.07], [-4.77, 2.25, 13.66], [-6.36, 3.37, 13.66], [-3.18, 0.0, 15.25], [-4.77, 1.12, 15.25], [-4.77, 2.25, 16.84], [-3.18, 3.37, 16.84], [-6.36, 0.0, 18.43], [-4.77, 1.12, 18.43], [-4.75, 2.25, 20.04], [-6.35, 3.36, 19.99], [-6.35, 0.01, 21.55], [-4.76, 1.13, 21.64], [-4.84, 2.21, 23.3], [-6.41, 3.33, 23.06], [-6.61, 4.38, 24.62], [-4.99, 0.99, 24.79], [-1.59, 2.47, 7.53], [-15.9, 3.36, 7.3], [-3.18, 0.02, 8.86], [-1.59, 1.12, 8.9], [-1.59, 2.26, 10.51], [-3.18, 3.38, 10.48], [-3.18, 0.0, 12.07], [-1.59, 1.12, 12.07], [-1.59, 2.25, 13.66], [-3.18, 3.37, 13.66], [0.0, 0.0, 15.25], [-1.59, 1.12, 15.25], [-1.59, 2.25, 16.84], [0.0, 3.37, 16.84], [-3.18, 0.0, 18.43], [-1.59, 1.12, 18.43], [-1.6, 2.23, 20.07], [-3.17, 3.38, 20.05], [-3.19, 4.49, 21.67], [-1.59, 1.14, 21.73], [-1.6, 2.26, 23.38], [-3.21, 3.35, 23.27], [-3.35, 4.48, 24.85], [-1.85, 1.32, 25.16], [-14.31, 2.47, 7.53], [-12.72, 3.36, 7.3], [-15.9, 0.02, 8.86], [-14.31, 1.12, 8.9], [-14.31, 2.26, 10.51], [-15.9, 3.38, 10.48], [0.0, 0.0, 12.07], [-14.31, 1.12, 12.07], [-14.31, 2.25, 13.66], [0.0, 3.37, 13.66], [-12.72, 0.0, 15.25], [-14.31, 1.12, 15.25], [-14.31, 2.25, 16.84], [-12.72, 3.37, 16.84], [0.0, 0.0, 18.43], [-14.31, 1.12, 18.43], [-14.32, 2.25, 20.0], [-0.02, 3.37, 20.03], [-0.02, -0.0, 21.61], [-14.31, 1.1, 21.57], [-14.23, 2.24, 23.12], [-15.85, 3.35, 23.21], [-15.42, 4.41, 24.71], [-14.04, 1.28, 24.74], [-15.84, 2.54, 37.21], [-13.77, 0.18, 37.21], [-1.56, 1.36, 37.55], [-14.81, 1.36, 35.92], [-0.65, 0.15, 35.94], [-2.47, 2.57, 35.94], [-13.94, 0.27, 34.32], [-15.68, 2.45, 34.32], [-1.56, 3.61, 34.33], [-14.81, 3.61, 32.82], [-2.45, 2.45, 32.82], [-0.67, 0.27, 32.82], [-15.68, 2.51, 31.27], [-13.89, 0.21, 31.26], [-1.55, 1.36, 31.27], [-14.78, 1.35, 29.74], [-0.65, 0.2, 29.79], [-2.45, 2.52, 29.79], [-13.94, 0.24, 28.16], [-15.71, 2.45, 28.22], [-1.55, 3.59, 28.21], [-14.95, 3.6, 26.56], [-2.48, 2.4, 26.79], [-0.7, 0.32, 26.86], [-10.54, 2.54, 37.21], [-8.47, 0.18, 37.21], [-12.16, 1.36, 37.55], [-9.51, 1.36, 35.92], [-11.25, 0.15, 35.94], [-13.06, 2.57, 35.94], [-8.64, 0.27, 34.32], [-10.38, 2.45, 34.32], [-12.16, 3.61, 34.33], [-9.51, 3.61, 32.82], [-13.05, 2.45, 32.82], [-11.27, 0.27, 32.82], [-10.39, 2.5, 31.24], [-8.63, 0.22, 31.25], [-12.14, 1.36, 31.22], [-9.5, 1.36, 29.7], [-11.3, 0.2, 29.68], [-13.02, 2.51, 29.68], [-8.57, 0.28, 28.14], [-10.39, 2.45, 28.14], [-12.18, 3.56, 28.01], [-9.48, 3.6, 26.51], [-13.37, 2.42, 26.6], [-11.13, 0.33, 26.76], [-5.24, 2.54, 37.21], [-3.17, 0.18, 37.21], [-6.86, 1.36, 37.55], [-4.21, 1.36, 35.92], [-5.95, 0.15, 35.94], [-7.77, 2.57, 35.94], [-3.34, 0.27, 34.32], [-5.08, 2.45, 34.32], [-6.86, 3.61, 34.33], [-4.21, 3.61, 32.82], [-7.75, 2.45, 32.82], [-5.97, 0.27, 32.82], [-5.11, 2.5, 31.28], [-3.32, 0.21, 31.28], [-6.87, 1.37, 31.23], [-4.23, 1.38, 29.78], [-6.01, 0.21, 29.72], [-7.71, 2.52, 29.68], [-3.28, 0.27, 28.29], [-5.06, 2.47, 28.2], [-6.84, 3.6, 28.02], [-4.06, 3.59, 26.6], [-7.88, 2.4, 26.61], [-5.63, 0.34, 26.86]], "largest_force_eV_per_A": 0.011}, "run_times": ["structure search with the learned potential PET-MAD and D3 (192 atoms): 418 s on 16 vCPUs (AMD EPYC).", "r²SCAN+rVV10 potentials and edges of a bulk crystal in our DFT code (2 atoms): 6 s on 16 vCPUs (AMD EPYC).", "HSE06 band edges of a bulk crystal in our DFT code (2 atoms): 4 s on 16 vCPUs (AMD EPYC).", "r²SCAN+rVV10 relaxation of a slab in our DFT code, 5 runs (72 to 192 atoms): 107 to 1,647 s each on 16 vCPUs (AMD EPYC).", "r²SCAN+rVV10 single point of a slab in our DFT code, 2 runs (192 atoms): 265 to 285 s each on 60 vCPUs (Intel Xeon).", "r²SCAN+rVV10 single point of a slab in our DFT code, 3 runs (72 to 120 atoms): 48 to 106 s each on 16 vCPUs (AMD EPYC)."]}